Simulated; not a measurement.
{"material": "amorphous Si₈₅Y₁₀Ta₅ oxynitride with 21% N", "family": "silicate, aluminate and oxynitride glasses", "design": {"Al": 0, "Mg": 0, "Sr": 0, "La": 0, "Y": 10, "Sc": 0, "Ta": 5, "Ti": 0, "nitrogen": 21}, "nominal_atomic_percent": {"Si": 30.5, "Y": 3.59, "Ta": 1.79, "O": 50.66, "N": 13.47}, "method": "One small cell of this glass, which a learned potential quenched from the melt. r²SCAN in the DFT code relaxed the atoms without spin, in a cell whose volume the potential had set, and HSE06 was run on the result. A gap lies between a cell's highest filled and lowest empty levels at Γ, so tail and defect states count. The formation energy is from the elements' crystals and O₂ and N₂ molecules, with no correction. The quench is many orders of magnitude faster than any real melt's, and the glass has no hydrogen or pores, so a deposited film may be denser or lighter. This composition may crystallise, unmix or lose nitrogen when it is really melted.", "check_against_measurements": "None of these values has been checked against measurements.", "atoms_in_the_cell": {"N": 11, "O": 41, "Si": 24, "Ta": 2, "Y": 3}, "shows_crystalline_order": false, "formation_energy_ev_per_atom": -2.505, "r2scan_gap_ev": 3.665, "hse06_gap_ev": 4.667, "relaxation": {"converged": true, "steps": 10, "energy_change_ev": -0.175, "largest_force_left_ev_per_angstrom": 0.035}, "structure_from_the_learned_potential": {"cubic_cell_side_angstrom": 10.341, "positions_angstrom": {"N": [[3.646, 6.847, 4.052], [8.953, 4.647, 10.005], [0.007, 1.482, 6.992], [8.644, 10.09, 1.349], [8.962, 8.038, 3.285], [4.484, 8.964, 4.902], [6.435, 5.056, 7.918], [8.298, 0.422, 8.81], [1.654, 3.05, 1.26], [5.428, 7.203, 1.889], [8.758, 7.447, 6.275]], "O": [[6.156, 0.952, 0.559], [2.453, 0.468, 0.675], [6.941, 9.583, 5.903], [0.138, 7.525, 8.596], [0.534, 5.939, 5.025], [4.869, 0.259, 7.072], [2.282, 8.42, 10.025], [6.858, 8.034, 7.976], [8.285, 1.561, 5.238], [2.104, 4.095, 6.229], [5.816, 2.432, 8.834], [2.732, 1.337, 3.084], [0.834, 5.352, 1.23], [9.88, 1.992, 9.808], [2.364, 1.032, 5.725], [7.982, 5.192, 4.631], [6.268, 7.121, 5.413], [1.209, 4.278, 8.691], [3.8, 4.44, 8.175], [6.997, 2.995, 3.569], [3.444, 5.261, 1.844], [6.406, 3.783, 0.586], [1.707, 9.755, 7.776], [4.24, 6.644, 6.854], [1.942, 9.309, 4.202], [0.266, 0.952, 4.232], [6.196, 2.883, 6.198], [0.836, 8.933, 1.882], [5.905, 8.77, 10.33], [4.687, 6.523, 9.472], [0.222, 9.827, 9.853], [3.409, 8.939, 2.163], [5.773, 0.939, 4.479], [5.514, 5.033, 3.508], [8.229, 3.01, 7.785], [1.894, 4.268, 3.62], [4.164, 2.452, 0.899], [7.139, 6.399, 0.012], [2.46, 2.104, 8.035], [10.209, 3.404, 5.066], [7.9, 5.048, 2.154]], "Si": [[4.529, 6.094, 2.751], [4.872, 5.682, 8.071], [9.62, 9.046, 2.199], [2.222, 9.257, 1.061], [5.672, 7.174, 0.243], [2.008, 4.551, 2.042], [7.591, 4.902, 0.576], [9.849, 1.857, 5.378], [6.817, 2.135, 4.907], [9.245, 0.321, 10.197], [7.053, 4.602, 3.453], [4.647, 7.273, 5.414], [9.149, 1.744, 8.216], [6.622, 3.418, 7.701], [1.862, 0.599, 4.255], [1.058, 8.773, 8.945], [3.289, 8.519, 3.763], [5.404, 10.163, 5.643], [1.659, 0.939, 7.201], [5.621, 2.426, 0.162], [2.442, 3.718, 7.762], [7.212, 8.058, 6.397], [1.127, 4.43, 5.008], [2.778, 1.819, 1.49]], "Ta": [[9.162, 6.682, 4.645], [0.328, 3.928, 10.29]], "Y": [[6.329, 9.556, 1.937], [8.538, 6.508, 8.464], [6.195, 10.177, 8.712]]}}, "structure_relaxed_by_dft": {"cubic_cell_side_angstrom": 10.341, "positions_angstrom": {"N": [[3.656, 6.854, 4.059], [8.971, 4.628, 10.042], [0.015, 1.51, 6.967], [8.699, 10.167, 1.324], [8.791, 8.127, 3.214], [4.447, 8.984, 4.938], [6.421, 5.035, 7.903], [8.311, 0.441, 8.783], [1.694, 3.012, 1.237], [5.444, 7.146, 1.879], [8.787, 7.494, 6.209]], "O": [[6.182, 0.893, 0.585], [2.502, 0.423, 0.655], [6.857, 9.628, 6.058], [0.11, 7.569, 8.585], [0.474, 5.957, 4.847], [4.789, 0.288, 7.127], [2.261, 8.382, 10.017], [6.944, 7.972, 7.993], [8.279, 1.528, 5.265], [2.011, 4.195, 6.24], [5.84, 2.388, 8.87], [2.737, 1.271, 3.073], [0.835, 5.303, 1.281], [9.93, 2.008, 9.755], [2.35, 1.052, 5.708], [7.946, 5.272, 4.646], [6.286, 7.185, 5.404], [1.183, 4.359, 8.693], [3.782, 4.455, 8.171], [7.017, 3.013, 3.63], [3.454, 5.233, 1.834], [6.444, 3.725, 0.621], [1.711, 9.793, 7.782], [4.267, 6.661, 6.851], [1.91, 9.294, 4.216], [0.261, 0.966, 4.204], [6.187, 2.826, 6.247], [0.831, 8.912, 1.878], [6.021, 8.724, 0.0], [4.705, 6.544, 9.455], [0.258, 9.859, 9.865], [3.384, 8.885, 2.171], [5.757, 0.935, 4.519], [5.487, 5.027, 3.55], [8.232, 3.027, 7.786], [1.923, 4.211, 3.633], [4.208, 2.411, 0.941], [7.16, 6.352, 10.335], [2.422, 2.165, 8.016], [10.155, 3.421, 5.014], [7.889, 5.063, 2.183]], "Si": [[4.511, 6.078, 2.756], [4.874, 5.689, 8.065], [9.617, 9.082, 2.183], [2.226, 9.222, 1.054], [5.699, 7.14, 0.24], [2.035, 4.49, 2.047], [7.592, 4.879, 0.605], [9.844, 1.865, 5.353], [6.807, 2.115, 4.943], [9.274, 0.361, 10.157], [7.034, 4.616, 3.483], [4.664, 7.292, 5.413], [9.153, 1.763, 8.182], [6.61, 3.397, 7.732], [1.845, 0.582, 4.25], [1.058, 8.792, 8.936], [3.277, 8.522, 3.776], [5.328, 10.2, 5.706], [1.668, 0.967, 7.191], [5.658, 2.369, 0.195], [2.404, 3.778, 7.749], [7.231, 8.091, 6.406], [1.072, 4.449, 4.961], [2.801, 1.776, 1.481]], "Ta": [[9.12, 6.747, 4.559], [0.347, 3.932, 10.298]], "Y": [[6.489, 9.475, 1.938], [8.555, 6.445, 8.417], [6.201, 10.147, 8.695]]}}, "run_times": ["a learned potential's quench at 7 K/ps in LAMMPS, 4 melts to a run, 4 runs (396 to 401 atoms): 4,804 to 4,907 s each on 4 vCPUs (Intel Xeon).", "a learned potential's quench of 6 small cells in LAMMPS (81 atoms): 263 s on 4 vCPUs (Intel Xeon).", "r²SCAN relaxation, 6 runs (78 to 81 atoms): 33 to 50 s each on 16 vCPUs (AMD EPYC, Intel Xeon).", "r²SCAN single point, 6 runs (78 to 81 atoms): 6 to 13 s each on 16 vCPUs (AMD EPYC, Intel Xeon).", "HSE06 single point, 6 runs (78 to 81 atoms): 13 to 20 s each on 16 vCPUs (AMD EPYC, Intel Xeon)."]}